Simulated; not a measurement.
{"formula": "Zr4Mn3Ir", "space_group": "P2/m", "property": "magnetic ground state among collinear orders", "method": {"name": "r²SCAN", "program": "dft", "known_error": "On metals of V to Ni other than oxides and halides in our tests, it told rightly whether a magnet has a net moment or is an antiferromagnet in 82 of 96, made strong magnets' net moments 14% too large on average, and gave moments to 13 of 22 that have no magnetic order. Its competing phases and elements may have used any of our builds. Put on one zero, their energies agreed within 0.13 meV per atom in nine of ten, but about one magnetic run in fifty ended in another state."}, "notes": ["The moments are spins alone, and a site's is that within a sphere whose radius is about 0.4 of its atom's shortest bond.", "A label such as Zr3 counts that element's sites, in the structure's order.", "The values with spin–orbit coupling rest on a further run, with no atom moved and the spins started along c. All the others leave it out.", "Plain r²SCAN's moments in the antiferromagnetic metals that we tested were about right where the measured ones are large, but 1 to 2 μB too high where those are about 2 μB or less. Plain r²SCAN also gives moments, small or large, to many metals that have no magnetic order.", "r²SCAN's large moments on Mn made several metals' volumes over 5% too large in our tests."], "caution": "Some of these results are doubtful; see the notes after them.", "values": {"magnetic_order": "antiferromagnetic", "kind_of_order_is_decided_in_this_method": true, "net_moment_μB_per_formula_unit": 0.0, "site_moments_μB": {"Zr3": [0.26, -0.26], "Mn1": [3.61, -3.61], "Mn2": [3.49, -3.49], "Ir": [0.15, -0.15]}, "with_spin_orbit": {"sizes_of_spin_moments_μB": {"Zr": {"from": 0.0, "to": 0.26}, "Mn": {"from": 3.49, "to": 3.61}}}, "without_it_on_the_same_k_points": {"sizes_of_spin_moments_μB": {"Zr": {"from": 0.0, "to": 0.26}, "Mn": {"from": 3.49, "to": 3.62}}}, "list_of_orders": [{"order": "parallel spins on Mn1 and Mn2 with Zr1 and Zr3 opposed", "energy_meV_per_magnetic_atom": 0}, {"order": "spins opposed in none of the Mn1–Mn1 pairs at 3.25 Å, none of the Mn1–Mn2 pairs at 3.34 Å, none of the Mn2–Mn2 pairs at 4.74 Å and all at 4.81 Å", "energy_meV_per_magnetic_atom": 19.5}, {"order": "the ground state's order (spins opposed in none of the Mn1–Mn1 pairs at 3.25 Å, half of the Mn1–Mn2 pairs at 3.34 Å, all of the Mn2–Mn2 pairs at 4.74 Å and all at 4.81 Å)", "energy_meV_per_magnetic_atom": 62}, {"order": "spins opposed in all of the Mn1–Mn1 pairs at 3.25 Å, none of the Mn1–Mn2 pairs at 3.34 Å, none of the Mn2–Mn2 pairs at 4.74 Å and none at 4.81 Å", "energy_meV_per_magnetic_atom": 113}]}, "structure": {"cell": {"a": 4.874, "b": 3.146, "c": 9.664, "beta": 96.95}, "sites": [["Zr", "1a", 0, 0, 0], ["Zr", "1c", 0, 0, 0.5], ["Zr", "2m", 0.4488, 0, 0.2572], ["Mn", "1e", 0.5, 0.5, 0], ["Mn", "2n", 0.0783, 0.5, 0.7606], ["Ir", "1h", 0.5, 0.5, 0.5]], "relaxed_in": "r²SCAN", "starting_structure": "a guess, made by putting other elements into a known structure and scaling its cell"}, "ground_state": {"method": "r²SCAN", "program": "dft", "energy_above_hull_meV_per_atom": 126}, "notes_on_the_results": {"notes": ["By their coarse meshes of k-points, the list's energies can be several meV off.", "The crystal's relaxation began in space group Pmmm with 8 atoms in the primitive cell, and didn't keep that symmetry.", "Spins are parallel out to 3.15 Å, and opposed in all of the Mn1–Mn2 pairs at 3.86 Å and in none at 4.28 Å. The spins form alternating (1 0 −2) layers, 3.6 Å apart.", "This is the lowest state found from 22 collinear starts. The list's distances and energies, per Mn, are from rougher runs with fewer k-points, on the structure relaxed from parallel spins. With the two compared states relaxed and with the full k-points, this state lies 42 meV per Mn below the state whose large Mn spins are parallel. The list leaves out further states, from +90 up.", "This order ends lower than in the list, after a relaxation that strains the crystal by up to 8.2% and shifts atoms by up to 0.38 Å.", "A start with parallel spins that is relaxed from this order's structure ends 32 meV per Mn above it. So the larger difference holds a change of structure, and isn't only a coupling of the spins."]}}